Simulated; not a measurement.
{"formula": "RbAuP", "space_group": "Cmce", "property": "band gap", "method": {"name": "HSE06, without phonons or spin–orbit coupling, but for the values that name the coupling", "program": "dft", "known_error": "In our tests on 150 semiconductors to which it gave 1 to 4 eV, HSE06 missed the measured gap by 0.3 eV on average, and was up to about 1 eV too narrow in ionic ones."}, "notes": ["HSE06's band edges were sought on its k-mesh, at points where the ground state's bands lie at or near their edges, and where its own levels pointed to a narrower gap. So a place that symmetry doesn't fix is usually taken from those bands, and is only rough.", "The change that spin–orbit coupling makes to the gap is from HSE06 made self-consistent with it.", "Coordinates of k are in the reciprocal axes of the conventional cell."], "structure": {"cell": {"a": 6.628, "b": 12.233, "c": 8.166}, "sites": [["Rb", "8f", 0, 0.147, 0.1212], ["Au", "8e", 0.25, 0.4084, 0.25], ["P", "8f", 0, 0.088, 0.5414]], "relaxed_in": "r²SCAN+rVV10", "starting_structure": "a guess, made by putting other elements into another crystal's structure, and relaxing or resizing it with learned potentials"}, "values": {"band_gap_eV": 1.28, "gap_type": "indirect", "valence_top_at": "zone-boundary point k = (0.5, 0.5, 0.5)", "conduction_bottom_at": "near k = (0, 0.78, 0.08)", "least_direct_gap_eV": 1.82, "least_direct_gap_at": "near k = (0.62, 0.01, 0.42)", "band_gap_with_spin_orbit_eV": 1.24, "least_direct_gap_with_spin_orbit_eV": 1.83}, "ground_state": {"method": "r²SCAN+rVV10", "program": "dft", "energy_above_hull_meV_per_atom": 0, "band_gap_eV": 0.89, "band_gap_with_spin_orbit_eV": 0.85, "magnetic_order": "none"}, "run_times": {"this_property": ["HSE06 single point with band energies, 2 runs (12 atoms, bands at 3 k-points): 14 s (18 k-points) and 17 s (48 k-points) on 16 vCPUs (AMD EPYC).", "HSE06+SOC single point with band energies (12 atoms, 18 k-points, bands at 3 k-points): 54 s on 32 vCPUs (AMD EPYC).", "Together these used 37 vCPU-minutes."]}}